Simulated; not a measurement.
{"property": "segregation of a dopant, solute or vacancy to a planar fault", "host": "Ge", "host_structure": "diamond-cubic", "fault": "intrinsic stacking fault on (1 1 1)", "guest": "C on a site of Ge, neutral", "series": ["Guests on sites of Ge at the intrinsic stacking fault on (1 1 1) in diamond-cubic Ge"], "definition": "A segregation energy is that of the cell with the guest at a site, less that with it at the reference, 12.7 Å from the fault's middle. A negative one means that the fault binds the guest. The record is for this charge alone, which needn't be the stable one.", "method": "r²SCAN in VASP 6.6.1, with plane waves and PAW, in a fixed periodic cell of 192 sites, in which the faults lie 26 Å apart and the guest 13.9 Å from its images. The learned potential PET-MAD, which knows no charge, relaxed 20 starts, with the guest or its neighbours pushed off each site. r²SCAN relaxed every atom, from each ideal site, shaken and without symmetry. It took the PAW files Ge and C, and our own optimiser moved the atoms. Any Bader charges are critic2's, on VASP's grid, and any moments are within the PAW spheres. The plane waves had a cutoff of 500 eV, with Gaussian smearing of 0.01 eV, and energies are taken to zero width. The k-mesh was 2×2×1, shifted off Γ. Each final structure was run with and without spin, unless it had closed shells and a gap of over 0.4 eV, and the lower state kept. HSE06 and PBEsol repeated the main sites as single points on r²SCAN's structures, at 500 and 500 eV. The structures were scaled by 1.004 for PBEsol, which brings the pure host to that functional's own volume. HSE06 began from r²SCAN's spin, at the one k-point (¼, ¼, ¼) and with a coarser grid for the orbitals, and its energies add r²SCAN's change from those to its own mesh and grid. There is no spin–orbit coupling, and no vibration or temperature. Neighbours are listed out to 3.00 Å, or to 1.22 times the nearest one's distance if that is more. The clean fault's and the perfect crystal's values are from smaller cells, with their own meshes and cutoffs.", "known_errors": "No segregation energy has been checked against a measurement. Wider or longer cells moved ten guests' energies by 0.003 eV (3%) on average, and at most by 0.019. A search with about three times the starts, and harder shakes, changed one of 32 cases drawn at random by over 0.01 eV: an interstitial H, by 0.08. None of those guests had a lone pair. Any checks and tests that are quoted were made in another program, our DFT code, on like cells. On 33 cases in semiconductors, the two programs' segregation energies differed on average by 0.005 eV (2%) in r²SCAN and 0.004 (2%) in HSE06, and at most by 0.04 of 1.5 eV.", "segregation_energy_on_the_site_nearest_the_fault's_middle_eV": {"r2SCAN": 0.039, "HSE06": 0.027, "PBEsol": 0.024}, "agreement": "The methods agree on the sign. They span 0.015, or 50% of their mean size.", "lowest_site_near_the_fault": {"height_ang": -3.71, "segregation_energy_eV": {"r2SCAN": -0.007, "HSE06": -0.008, "PBEsol": -0.009}}, "sites": [{"height_ang": -0.41, "segregation_energy_eV": {"r2SCAN": 0.039, "HSE06": 0.027, "PBEsol": 0.024}, "r2SCAN": {"without_the_guest": {"stacking": "hexagonal", "neighbours_ang": "3 Ge at 2.462, 1 Ge at 2.476"}, "neighbours_ang": "3 Ge at 2.105, 1 Ge at 2.130", "move_off_the_site_ang": 0.02, "bader_charge_e": -1.2, "gap_on_a_mesh_that_misses_the_band_edges_eV": 0.82}}, {"height_ang": -2.89, "segregation_energy_eV": {"r2SCAN": 0.062, "HSE06": 0.052, "PBEsol": 0.05}, "r2SCAN": {"without_the_guest": {"stacking": "hexagonal", "neighbours_ang": "3 Ge at 2.460, 1 Ge at 2.476"}, "neighbours_ang": "3 Ge at 2.108, 1 Ge at 2.136", "move_off_the_site_ang": 0.01, "bader_charge_e": -1.1, "gap_on_a_mesh_that_misses_the_band_edges_eV": 0.8}}, {"height_ang": -3.71, "segregation_energy_eV": {"r2SCAN": -0.007, "HSE06": -0.008, "PBEsol": -0.009}, "r2SCAN": {"without_the_guest": {"stacking": "cubic", "neighbours_ang": "4 Ge at 2.460"}, "neighbours_ang": "2 Ge at 2.109, 2 Ge at 2.112", "move_off_the_site_ang": 0.0, "bader_charge_e": -1.1, "gap_on_a_mesh_that_misses_the_band_edges_eV": 0.8}}, {"height_ang": -10.27, "segregation_energy_eV": {"r2SCAN": 0.002}, "r2SCAN": {"without_the_guest": {"stacking": "cubic", "neighbours_ang": "4 Ge at 2.459"}, "neighbours_ang": "2 Ge at 2.111, 2 Ge at 2.114", "move_off_the_site_ang": 0.0, "bader_charge_e": -1.1, "gap_on_a_mesh_that_misses_the_band_edges_eV": 0.78}}, {"height_ang": -12.73, "role": "the reference", "stands_at_eV": 0.0, "r2SCAN": {"without_the_guest": {"stacking": "cubic", "neighbours_ang": "4 Ge at 2.459"}, "neighbours_ang": "4 Ge at 2.112", "move_off_the_site_ang": 0.0, "bader_charge_e": -1.1, "gap_on_a_mesh_that_misses_the_band_edges_eV": 0.78}}], "change_in_the_fault's_energy_for_each_percent_of_those_sites_mJ_per_m2": {"about": "It's an estimate for dilute guests spread at random, with no segregation. One part sums the energies on the 6 atomic planes of Ge nearest the fault, and is uncertain by about 0.3, from the reference alone. The other is from the clean fault's energies in our DFT code under biaxial strains of ±2%, as each per cent changes the lattice by −0.383%, taken as alike along all axes.", "r2SCAN": -1.5, "its_parts": {"from_the_sites": 2.2, "from_the_lattice": -3.7}}, "relaxation_volume_at_the_reference_from_the_cell's_pressure_r2SCAN_ang3": -26.4, "clean_fault_r2SCAN": {"energy_mJ_per_m2": 77.3, "expansion_along_the_normal_ang": 0.038, "volume_for_each_site_ang3": 22.94}, "perfect_crystal_r2SCAN": {"space_group": "Fd-3m (227)", "unstrained_cell_to_which_the_indices_refer": {"a_ang": 5.68, "b_ang": 5.68, "c_ang": 5.68, "alpha": 90.0, "beta": 90.0, "gamma": 90.0}, "bulk_modulus_at_fixed_shape_and_sites_GPa": 73, "unstrained_gap_on_its_own_denser_mesh_eV": 0.37}, "structures_r2SCAN": {"about": "The atoms are those nearest the guest, in Å from it, with z along the fault's normal.", "cell_ang": [[12.049, -6.957, 0.0], [0.0, 13.913, 0.0], [0.0, 0.0, 26.272]], "at_a_height_of_-0.41_ang": ["C 0.000 0.000 0.000", "Ge 1.719 0.992 0.697", "Ge -0.001 -1.987 0.698", "Ge -1.722 0.992 0.698", "Ge -0.001 0.000 -2.130", "Ge 1.939 3.400 -0.023", "Ge 3.915 -0.022 -0.023", "Ge -1.976 -3.380 -0.023", "Ge -3.915 -0.022 -0.023", "Ge -1.940 3.401 -0.023", "Ge 1.975 -3.381 -0.023", "Ge 1.946 1.123 3.211", "Ge -0.001 -2.248 3.212", "Ge -1.948 1.124 3.212", "Ge 1.965 1.134 -3.217", "Ge -0.002 -2.272 -3.216", "Ge -1.969 1.133 -3.217", "Ge 0.000 0.000 4.171"], "at_the_reference": ["C 0.000 0.000 0.000", "Ge 0.000 0.000 2.109", "Ge 1.724 0.996 -0.703", "Ge -0.002 -1.993 -0.703", "Ge -1.726 0.995 -0.703", "Ge -1.964 -1.134 3.184", "Ge 1.965 -1.133 3.184", "Ge 0.001 2.269 3.183", "Ge 1.947 1.125 -3.198", "Ge -0.001 -2.250 -3.198", "Ge -1.949 1.124 -3.198", "Ge 1.949 3.401 0.006", "Ge 3.919 -0.012 0.006", "Ge -1.971 -3.388 0.006", "Ge 1.970 -3.389 0.006", "Ge -3.920 -0.012 0.006", "Ge -1.950 3.401 0.005"]}, "run_times": ["r²SCAN relaxation of the perfect crystal, in VASP (2 atoms): 169 s on 16 vCPUs (AMD EPYC).", "r²SCAN relaxation of a fault, with single points of it and of the perfect crystal, in VASP (16 atoms): 243 s on 32 vCPUs (AMD EPYC).", "a search of a guest's sites and forms on the learned potential PET-MAD (192 atoms): 103 s on 16 vCPUs (AMD EPYC).", "r²SCAN runs of the wide cell without a guest, in VASP, 2 runs (192 atoms): 1,025 to 1,916 s each on 32 vCPUs (AMD EPYC, Intel Xeon).", "r²SCAN relaxation and single point of a guest at one site, in VASP, 5 runs (192 atoms): 3,893 to 6,442 s each on 32 vCPUs (AMD EPYC).", "HSE06 single points on r²SCAN's structures, in VASP, 4 runs (192 atoms): 2,522 to 4,901 s each on 32 vCPUs (AMD EPYC).", "PBEsol search for the perfect crystal's volume, in VASP (2 atoms): 15 s on 16 vCPUs (AMD EPYC).", "PBEsol single points on r²SCAN's structures, in VASP, 4 runs (192 atoms): 355 to 513 s each on 32 vCPUs (AMD EPYC)."]}